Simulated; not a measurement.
{"material": "I4₁/amd ZrSiO₄(100) on R-3m RbTmO₂(0001)", "family": "junctions of semiconductors and insulators", "design": {"substrate": "RbTmO2", "film": "ZrSiO4", "fit": 1}, "method": "One abrupt interface between two stoichiometric slabs in vacuum, at 0 K, with the film strained to the substrate. Indices are on the axes of each space group's standard setting. Each crystal was relaxed beforehand in r²SCAN+rVV10 in VASP. The learned potential PET-MAD ranked its faces and endings, and with D3 chose the arrangement, and but for magnetic metals and some other magnets set the film's thinning and inner displacements and each slab's far face, which DFT holds as they are. r²SCAN+rVV10 in our DFT code (PAW, 480 eV, dipole correction) relaxed up to 6 Å on each side of the interface, and the same atoms of each slab alone, for up to three pairs of endings. The values are those of the pair with the highest work of separation less the cost of its two cuts, which is the potential's less what the bare slabs gain in DFT. Band edges are those of the unstrained bulk crystals in HSE06, plus any spin–orbit shift from r²SCAN in VASP, lined up by the atoms' potentials in each slab's middle, and followed to the interface along any field there.", "check_against_measurements": {"summary": "The valence offsets were compared with published measurements on 103 pairs, whatever face was measured, and the conduction offsets on 40, many of them derived from measured gaps. They were 0.91 and 0.93 eV off (root mean square). Half of the valence offsets were within 0.38 eV, but 19 missed by over 1 eV, and the worst by 3.9 eV. Sorted afterwards, those with a face that is said to be made neutral by a partly filled plane, or with a warning of a field, did no better than predicting no change, and those with a gap of over 6 eV were about 1.2 eV off. The work and the dipole are unchecked. About a fifth of the library was added after this comparison: most of its magnets, ordered alloys and semimetals, every crystal of over 24 atoms, and those with Pr, Nd or a noble gas.", "properties": {"valence offset": {"bar": "missed, with a mean error in a change of 0.92 eV, against a bar of 0.35 and 1.76 for predicting no change", "least_change_taken_as_resolved": "0.95 eV"}, "conduction offset": {"bar": "missed, with a mean error in a change of 0.70 eV, against a bar of 0.35 and 1.42 for predicting no change", "least_change_taken_as_resolved": "0.95 eV"}}}, "known_limit": "Where our DFT code holds a lanthanide's 4f shell in the core, it uses pslibrary's PAW files with an added f projector. That projector was set by agreement with VASP, so a repeat in VASP isn't wholly independent.", "warnings": ["The 4f electrons of Tm are held in the core, as for a trivalent atom, by pslibrary's PAW files with an added f projector that was set by agreement with VASP.", "Nothing tests how far the two crystals would react in time, or whether this interface could be grown. Other faces, endings or oxygen contents can give very different values."], "caution": "Some of these results are doubtful; see the notes after them.", "substrate": {"formula": "RbTmO2", "space_group": "R-3m", "lattice_lengths_A": [3.403, 3.403, 19.381], "face": "(0001)", "cells_in_the_ending": 2, "outer_planes_before_relaxing": "Rb, O₂ at 2.1 Å", "on_the_relaxed_bare_face": "each element's outermost atom lies at a depth of 0.0 Å for Rb, 1.8 Å for O and 2.9 Å for Tm", "hse06_gap_eV": 5.12, "r2scan_rvv10_gap_without_spin_orbit_coupling_eV": 4.12, "spin_orbit_coupling_included": true, "bare_ionisation_energy_eV": 2.18, "bare_electron_affinity_eV": -2.93}, "film": {"formula": "ZrSiO4", "space_group": "I4_1/amd", "lattice_lengths_A": [6.605, 6.605, 5.99], "face": "(100)", "cells_in_the_ending": 1, "outer_planes_before_relaxing": "O₂, Zr₂Si₂O₄ at 1.2 Å, O₂ at 2.4 Å", "on_the_relaxed_bare_face": "each element's outermost atom lies at a depth of 0.0 Å for O, 1.1 Å for Si and 1.2 Å for Zr", "note": "The lattice lengths are the unstrained crystal's, and the bare levels the strained film's.", "hse06_gap_eV": 6.49, "r2scan_rvv10_gap_without_spin_orbit_coupling_eV": 5.27, "spin_orbit_coupling_included": true, "bare_ionisation_energy_eV": 9.01, "bare_electron_affinity_eV": 2.52}, "fit": "1 cell of ZrSiO₄(100) on 4 of RbTmO₂(0001), with [001] along [1-100], in 40.1 Å² and 120 atoms; the film is strained by +3.0% and −1.6% in the plane and +0.2% along its normal", "values": {"valence_offset_eV": -5.11, "conduction_offset_eV": -3.74, "work_of_separation_J_per_m2": 0.35, "shortest_distance_across_A": 3.1, "interface_dipole_eV": 1.71, "alignment": "staggered (type II), with the lower conduction edge in ZrSiO₄ and the higher valence edge in RbTmO₂"}, "standard_errors": {}, "definitions": {"valence_offset_eV": "The film's valence edge less the substrate's.", "conduction_offset_eV": "The film's conduction edge less the substrate's.", "work_of_separation_J_per_m2": "The energy to part the interface into two relaxed slabs, with the film still strained.", "shortest_distance_across_A": "The shortest distance between an atom of the substrate and one of the film.", "interface_dipole_eV": "How far joining raises the film's levels against the substrate's, from where a common vacuum level puts them."}, "search": ["the learned potential PET-MAD, with D3's dispersion, relaxed 32 placings, and has a work of separation of 0.80 J/m² for this one", "RbTmO₂(0001) is made neutral by a partly filled outer plane, and ends, before relaxing and in 2 cells of its face, in Rb, O₂ at 2.1 Å", "ZrSiO₄ ends, before relaxing and in one cell of its face, in O₂, Zr₂Si₂O₄ at 1.2 Å, O₂ at 2.4 Å", "the potential has no spin, and was given Y in place of Tm"], "other_endings": [], "bonding": "shortest distance across 3.10 Å (O–Rb, the film's atom first); contacts within 1.17 times their covalent radii and 0.7 Å of both atoms' shortest: O–Rb 10.0 per nm² at 3.10–3.14 Å", "structure": {"cell_A": [[-5.105, -2.947, 0.0], [3.403, -5.895, 0.0], [0.0, 0.0, 53.76]], "symbols": "Rb O O Tm Tm O O Rb Rb O O Tm Tm O O Rb Rb O O Tm Tm O O Rb Rb O O Tm Tm O O Rb Rb O O Tm Tm O O Rb Rb O O Tm Tm O O Rb O O Zr Zr Si Si O O O O O O O O Zr Zr Si Si O O O O O O O O Zr Zr Si Si O O O O O O O O Zr Zr Si Si O O O O O O O O Zr Zr Si Si O O O O O O O O Zr Zr Si Si O O O O O O", "substrate_atoms": 48, "positions_from_the_learned_potential_A": [[-1.83, -3.02, 6.6], [-3.36, -3.9, 8.56], [1.64, -6.91, 8.45], [0.0, -1.96, 9.56], [-0.01, -7.86, 9.71], [-1.68, -2.93, 10.85], [3.37, -5.91, 10.8], [-1.7, -0.98, 12.91], [-3.4, -3.93, 12.91], [-3.4, -1.96, 15.01], [-0.0, -1.96, 15.01], [-5.1, -2.95, 16.14], [-1.7, -2.95, 16.14], [-1.7, -0.98, 17.26], [-3.4, -3.93, 17.26], [0.0, -1.96, 19.37], [-3.4, -1.96, 19.37], [-1.72, -2.96, 21.34], [-1.68, -8.82, 21.38], [-3.42, -3.94, 22.67], [1.71, -6.87, 22.54], [-0.05, -1.98, 23.66], [0.05, -7.82, 23.74], [-1.63, -2.89, 25.7], [-0.13, -5.97, 6.6], [-1.66, -6.85, 8.56], [-0.06, -3.96, 8.45], [1.71, -4.91, 9.56], [-1.71, -4.92, 9.71], [0.02, -5.88, 10.85], [1.66, -2.97, 10.8], [0.0, -3.93, 12.91], [-1.7, -6.88, 12.91], [-1.7, -4.91, 15.01], [1.7, -4.91, 15.01], [-3.4, -5.89, 16.14], [0.0, -5.89, 16.14], [0.0, -3.93, 17.26], [-1.7, -6.88, 17.26], [1.7, -4.91, 19.37], [-1.7, -4.91, 19.37], [-0.02, -5.9, 21.34], [-3.38, -5.87, 21.39], [-1.72, -6.88, 22.67], [0.01, -3.92, 22.54], [1.66, -4.93, 23.66], [-1.65, -4.88, 23.74], [0.08, -5.84, 25.7], [-1.28, -8.57, 47.16], [1.26, -3.18, 47.16], [-0.17, -4.0, 45.94], [0.15, -7.75, 45.94], [2.78, -6.23, 46.09], [-2.79, -5.52, 46.09], [-0.98, -1.94, 46.11], [-2.43, -3.91, 46.11], [1.21, -5.74, 46.11], [-1.22, -6.01, 46.11], [1.47, -3.06, 44.75], [-1.48, -8.69, 44.75], [-0.56, -4.23, 43.89], [0.55, -7.52, 43.89], [-1.08, -8.46, 42.68], [1.07, -3.28, 42.68], [-1.5, -4.77, 42.67], [1.49, -6.97, 42.68], [-1.79, -6.37, 42.67], [1.77, -5.37, 42.67], [-3.03, -4.22, 42.67], [-0.39, -1.63, 42.67], [0.57, -7.51, 41.46], [-0.58, -4.24, 41.46], [-1.43, -8.65, 40.59], [1.42, -3.09, 40.59], [-0.22, -4.03, 39.37], [0.2, -7.71, 39.37], [2.75, -6.25, 39.37], [-2.76, -5.49, 39.37], [-0.94, -1.95, 39.37], [-2.48, -3.89, 39.37], [1.22, -5.69, 39.37], [-1.23, -6.05, 39.37], [1.42, -3.08, 38.15], [-1.43, -8.66, 38.15], [-0.58, -4.23, 37.28], [0.57, -7.51, 37.28], [-1.07, -8.45, 36.06], [1.05, -3.29, 36.06], [-1.51, -4.78, 36.05], [1.5, -6.97, 36.06], [-1.79, -6.37, 36.06], [1.78, -5.37, 36.05], [-3.03, -4.22, 36.06], [-0.38, -1.63, 36.05], [0.57, -7.51, 34.84], [-0.58, -4.24, 34.84], [-1.43, -8.65, 33.96], [1.42, -3.09, 33.97], [-0.23, -4.04, 32.8], [0.22, -7.71, 32.79], [2.74, -6.25, 32.76], [-2.75, -5.5, 32.76], [-0.93, -1.95, 32.73], [-2.48, -3.9, 32.73], [1.22, -5.69, 32.73], [-1.23, -6.06, 32.73], [1.41, -3.09, 31.52], [-1.43, -8.66, 31.52], [-0.61, -4.26, 30.65], [0.61, -7.49, 30.65], [-1.02, -8.43, 29.53], [1.02, -3.32, 29.53], [-1.47, -4.76, 29.34], [1.46, -7.0, 29.34], [-1.82, -6.36, 29.3], [1.82, -5.38, 29.29], [-3.04, -4.26, 29.3], [-0.37, -1.6, 29.29], [0.44, -7.59, 28.23], [-0.45, -4.16, 28.23]], "relaxed_positions_A": [[-1.83, -3.02, 6.6], [-3.36, -3.9, 8.56], [1.64, -6.91, 8.45], [0.0, -1.96, 9.56], [-0.01, -7.86, 9.71], [-1.68, -2.93, 10.85], [3.37, -5.91, 10.8], [-1.7, -0.98, 12.91], [-3.4, -3.93, 12.91], [-3.4, -1.96, 15.01], [0.0, -1.96, 15.01], [-5.1, -2.95, 16.14], [-1.7, -2.95, 16.14], [-1.7, -0.98, 17.26], [-3.4, -3.93, 17.26], [0.0, -1.96, 19.37], [-3.4, -1.96, 19.37], [-1.73, -2.96, 21.44], [-1.68, -8.83, 21.49], [-3.43, -3.94, 22.67], [1.7, -6.87, 22.55], [-0.05, -1.99, 23.65], [0.04, -7.83, 23.73], [-1.62, -2.9, 25.61], [-0.13, -5.97, 6.6], [-1.66, -6.85, 8.56], [-0.06, -3.96, 8.45], [1.71, -4.91, 9.56], [-1.71, -4.92, 9.71], [0.02, -5.88, 10.85], [1.66, -2.97, 10.8], [0.0, -3.93, 12.91], [-1.7, -6.88, 12.91], [-1.7, -4.91, 15.01], [1.7, -4.91, 15.01], [-3.4, -5.89, 16.14], [0.0, -5.89, 16.14], [0.0, -3.93, 17.26], [-1.7, -6.88, 17.26], [1.7, -4.91, 19.37], [-1.7, -4.91, 19.37], [-0.03, -5.91, 21.44], [-3.39, -5.88, 21.49], [-1.72, -6.89, 22.67], [0.0, -3.93, 22.55], [1.65, -4.94, 23.65], [-1.66, -4.88, 23.73], [0.08, -5.84, 25.61], [-1.26, -8.57, 47.09], [1.28, -3.18, 47.08], [-0.15, -4.0, 45.86], [0.17, -7.75, 45.87], [2.79, -6.23, 46.02], [-2.78, -5.52, 46.02], [-0.97, -1.94, 46.04], [-2.42, -3.91, 46.04], [1.22, -5.74, 46.04], [-1.21, -6.01, 46.04], [1.48, -3.06, 44.68], [-1.47, -8.69, 44.68], [-0.55, -4.23, 43.82], [0.56, -7.52, 43.82], [-1.07, -8.46, 42.61], [1.08, -3.28, 42.61], [-1.49, -4.77, 42.6], [1.5, -6.97, 42.6], [-1.77, -6.37, 42.6], [1.78, -5.37, 42.6], [-3.02, -4.22, 42.6], [-0.37, -1.63, 42.6], [0.58, -7.5, 41.39], [-0.57, -4.24, 41.39], [-1.42, -8.65, 40.51], [1.43, -3.09, 40.52], [-0.2, -4.03, 39.29], [0.21, -7.71, 39.3], [2.76, -6.25, 39.29], [-2.75, -5.49, 39.3], [-0.93, -1.95, 39.3], [-2.47, -3.89, 39.29], [1.23, -5.69, 39.3], [-1.22, -6.05, 39.29], [1.43, -3.08, 38.08], [-1.42, -8.66, 38.07], [-0.57, -4.23, 37.2], [0.58, -7.51, 37.2], [-1.06, -8.45, 35.98], [1.06, -3.29, 35.99], [-1.5, -4.77, 35.98], [1.51, -6.97, 35.98], [-1.78, -6.37, 35.99], [1.79, -5.37, 35.98], [-3.02, -4.22, 35.98], [-0.37, -1.63, 35.98], [0.58, -7.5, 34.77], [-0.57, -4.24, 34.76], [-1.42, -8.65, 33.89], [1.43, -3.09, 33.89], [-0.22, -4.03, 32.68], [0.23, -7.71, 32.68], [2.76, -6.24, 32.68], [-2.75, -5.5, 32.68], [-0.92, -1.95, 32.68], [-2.47, -3.9, 32.68], [1.24, -5.69, 32.67], [-1.22, -6.05, 32.67], [1.41, -3.09, 31.46], [-1.4, -8.65, 31.46], [-0.61, -4.26, 30.59], [0.63, -7.48, 30.59], [-1.02, -8.43, 29.41], [1.03, -3.31, 29.41], [-1.46, -4.76, 29.26], [1.48, -6.99, 29.27], [-1.82, -6.36, 29.24], [1.83, -5.38, 29.24], [-3.03, -4.26, 29.24], [-0.36, -1.59, 29.24], [0.44, -7.58, 28.17], [-0.43, -4.16, 28.18]], "largest_force_eV_per_A": 0.059}, "notes_on_the_results": {"warnings": ["Alone, the slab of RbTmO₂ has states deep in its gap, as a face that isn't fully reconstructed does. Its bare levels, the dipole and the work may therefore be far from a real surface's, and so may the line-up where the crystals hardly bond.", "The joined cell has next to no gap in r²SCAN, so the offsets depend on how the states there are filled."]}, "run_times": ["structure search with the learned potential PET-MAD and D3 (120 atoms): 268 s on 16 vCPUs (AMD EPYC).", "r²SCAN+rVV10 potentials and edges of a bulk crystal in our DFT code, 2 runs (4 to 12 atoms): 5 s each on 16 vCPUs (AMD EPYC).", "HSE06 band edges of a bulk crystal in our DFT code (4 atoms): 40 s on 16 vCPUs (AMD EPYC).", "HSE06 band edges of a bulk crystal in our DFT code (12 atoms): 9 s on 16 vCPUs (AMD EPYC).", "r²SCAN+rVV10 relaxation of a slab in our DFT code, 3 runs (48 to 120 atoms): 59 to 1,866 s each on 16 vCPUs (AMD EPYC, Intel Xeon).", "r²SCAN+rVV10 single point of a slab in our DFT code, 3 runs (48 to 120 atoms): 31 to 307 s each on 16 vCPUs (Intel Xeon)."]}